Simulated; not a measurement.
{"title": "Diffusion of Au through W₂C, as an interstitial", "series": ["Au in conducting carbides, between the sites", "Guests in W₂C, between the sites"], "method": "Plane-wave PAW DFT in our DFT code, in a neutral periodic cell of the ideal crystal, of fixed size, at 0 K, with no zero-point energy or spin–orbit coupling. The learned potential PET-OMat-S 1.0 proposed starting structures, and gives none of the values. r²SCAN relaxed them with quicker settings: a 2×2×2 k-mesh, a smearing of 0.2 eV, coarser grids, larger cores for a host's late metals, and plane waves that fade out around 390 eV. r²SCAN's energies are single points at those structures, on a 6×6×6 mesh (interpolated from a coarser one) with that cutoff at 450 eV and a search for lower electronic and magnetic states, and are extrapolated from a smearing of 0.1 eV to none. PBEsol, RPBE and optB86b-vdW gave single points on the coarse mesh, with spin only where r²SCAN has moments and with those structures stretched to each one's own lattice, and take r²SCAN's correction for the mesh.", "search": "The potential found 32 forms and tried 111 paths between them. r²SCAN then made 23 relaxations, screened the saddles that could matter by single points, and made 13 climbing-image elastic bands, from bent starts. No saddle's vibrations were calculated. The search lets the guest push out a host atom that stays near, but adds no other defect to the ideal crystal. This is diffusion through the perfect lattice, while in a real film grain boundaries are often much faster.", "definitions": "The migration barrier is the highest saddle of the lowest path found on which the guest can travel without end, over the defect's lowest form. The highest saddle over the guest's own element is the solution energy plus the barrier. The guest comes from face-centred cubic Au. The host's formation energy takes its carbon from diamond. A relaxation volume is by how much the defect would swell the crystal at a fixed shape (which the bulk modulus also assumes), and directions are on the conventional cell's three axes.", "known_errors": "Interstitials' barriers in compounds haven't been checked against measurements. In tests, a final mesh 1.6 times as dense moved 9 barriers by 0.01 eV on average (0.4% of their size, and 0.03 eV at most), and 21 vacancies' formation energies by 0.03 eV on average (1.4% of their size, and 0.13 eV at most). Cells of twice the size moved 14 barriers by 0.09 eV on average (3.0% of their size, and 0.39 eV at most), and 12 vacancies' formation energies by 0.07 eV on average (2.3% of their size, and 0.29 eV at most). VASP in our DFT code's place moved 7 barriers by 0.01 eV on average (0.3% of their size, and 0.02 eV at most), and 4 vacancies' formation energies by 0.01 eV on average (0.3% of their size, and 0.02 eV at most). The search can miss a lower path or form. Of 53 routes that a test searched again, twice as hard and with other potentials, 4 ended with a saddle or a resting form over 0.1 eV lower, and 2 with one that much higher, by up to 23% of the barrier. ", "host": {"name": "W₂C", "structure": "ε-Fe₂N type, a hexagonal metal with half its octahedral holes filled", "space_group": "P-31m (162)", "r²SCAN lattice constants, Å": [5.226, 5.226, 4.745], "r²SCAN bulk modulus, GPa": 352, "supercell": "108 sites, at least 11.48 Å from their images", "formation energy, eV per atom": {"r²SCAN": -0.03, "PBEsol": -0.08, "RPBE": -0.05, "optB86b-vdW": -0.07}, "r²SCAN mean Bader charges, e": {"W": 0.89, "C": -1.78}, "r²SCAN chemical potentials, in eV from the pure elements'": {"W-rich": {"W": 0.0, "C": -0.08}, "C-rich": {"W": -0.04, "C": 0.0}}}, "values": {"migration barrier, eV": {"r²SCAN": 1.46, "PBEsol": 1.51, "RPBE": 1.36, "optB86b-vdW": 1.48}, "solution energy, eV": {"r²SCAN": 6.03, "PBEsol": 5.92, "RPBE": 6.05, "optB86b-vdW": 5.75}, "highest saddle over the guest's own element, eV": {"r²SCAN": 7.5, "PBEsol": 7.42, "RPBE": 7.41, "optB86b-vdW": 7.23}, "directions": "That barrier is for travel within the (0 0 1) plane or any equivalent.", "migration barrier in all three dimensions, eV": {"r²SCAN": 2.61, "PBEsol": 2.8, "RPBE": 2.48, "optB86b-vdW": 2.64}, "agreement": "r²SCAN, PBEsol, RPBE and optB86b-vdW put the migration barrier from 1.36 to 1.51 eV, a spread of 10% of r²SCAN's value."}, "rates": {"about": "Each is log₁₀ of a rate in s⁻¹, as ν exp(−E/kT) with that functional's energy. ν is 2.4 THz, the frequency in a sine-shaped well of the limiting hop's r²SCAN height, length and mass. That leaves out the entropy and the number of equivalent hops, which can add two or more decades, and an error of 0.1 eV is 0.75 decades at 400 °C.", "one interstitial's passages over the highest saddle": {"100 °C": {"r²SCAN": -7.4, "PBEsol": -8.0, "RPBE": -6.0, "optB86b-vdW": -7.6}, "400 °C": {"r²SCAN": 1.4, "PBEsol": 1.1, "RPBE": 2.2, "optB86b-vdW": 1.3}, "800 °C": {"r²SCAN": 5.5, "PBEsol": 5.3, "RPBE": 6.0, "optB86b-vdW": 5.4}}}, "the lowest form, in r²SCAN": {"form": "The guest lies off the sites, 2.11 Å from the nearest.", "guest's nearest atoms' distances, Å": {"C": [2.29, 2.29], "W": [2.55, 2.55, 2.55, 2.55, 2.55, 2.55]}, "guest's Bader charge, e": -0.47, "guest's Bader volume, Å³": 15.3, "guest's moment, μB": 0.0, "relaxation volume, Å³": 17.1, "atoms around the guest (x y z from it, Å)": "C 0.00 0.00 -2.29; C 0.00 0.00 2.29; W -1.05 -1.82 -1.44; W -1.05 1.82 -1.44; W 2.10 0.00 -1.44; W 1.05 -1.82 1.44; W -2.10 0.00 1.44; W 1.05 1.82 1.44; C -2.60 1.50 0.00; C 2.60 -1.50 0.00; C -2.60 -1.50 0.00; C 0.00 -3.00 0.00; C 0.00 3.00 0.00; C 2.60 1.50 0.00"}, "the highest saddle, in r²SCAN": {"on a hop in which": "the guest moves 1.14 Å", "guest's nearest atoms' distances, Å": {"C": [2.39, 2.61, 2.61, 2.98], "W": [2.46, 2.47, 2.64, 2.64, 2.72, 2.72]}, "guest's Bader charge, e": -0.65, "guest's Bader volume, Å³": 16.3, "guest's moment, μB": 0.0, "relaxation volume, Å³": 18.7, "atoms around the guest (x y z from it, Å)": "C -2.39 0.00 -0.13; W -1.56 0.00 1.90; W 1.60 0.00 -1.88; C 0.24 -1.51 2.12; C 0.24 1.51 2.12; W -1.53 -1.48 -1.56; W -1.53 1.48 -1.56; W 2.07 -1.53 0.87; W 2.07 1.53 0.87; C 2.97 0.00 -0.29; C 0.31 -1.50 -2.72; C 0.31 1.50 -2.72; W -0.58 -3.01 0.89; W -0.58 3.01 0.89; W 1.19 0.00 3.19"}, "path": {"about": "Energies here are r²SCAN's with the quicker settings, over form A, which is the lowest with the final ones. These hops can be repeated without end, and each round advances the guest by 2.61 Å along [1 0 0] on average.", "forms": {"A": {"energy, eV": 0.0, "form": "The guest lies off the sites, 2.11 Å from the nearest."}, "B": {"energy, eV": 1.27, "form": "The guest lies off the sites, 1.58 Å from the nearest. Empty or shared sites: W (1.6 Å from the guest), W (1.6 Å from the guest). An atom of W (2.4 Å from the guest) lies off the sites, 2.12 Å from an atom of C. An atom of W (2.4 Å from the guest) lies off the sites, 2.12 Å from an atom of C."}, "C": {"energy, eV": 1.46, "form": "The guest lies off the sites, 1.16 Å from the nearest. Empty or shared site: W (1.2 Å from the guest). An atom of W (2.5 Å from the guest) lies off the sites, 2.17 Å from an atom of C."}}, "hops": [{"from": "B", "to": "B", "in which": "the guest moves 1.56 Å", "top, eV": 1.56}, {"from": "B", "to": "C", "in which": "the guest moves 1.14 Å", "top, eV": 1.57}, {"from": "C", "to": "B", "in which": "an atom of W moves 0.52 Å and the guest moves 0.43 Å", "top, eV": 1.47}]}, "run_times": ["r²SCAN relaxation of the perfect supercell, in our DFT code (108 atoms): 67 s on 16 vCPUs (AMD EPYC).", "r²SCAN single points at the full cutoff, on the fine mesh with a search for lower electronic states, and on the coarse mesh, in our DFT code, 8 runs (108 to 109 atoms): 324 to 676 s each on 32 vCPUs (AMD EPYC, AMD EPYC 9755).", "single points in PBEsol, RPBE, optB86b-vdW, in our DFT code, 2 runs (108 to 109 atoms): 104 to 1,007 s each on 8 vCPUs (AMD EPYC).", "relaxations of a reference crystal or molecule in each functional, in our DFT code, 8 runs (1 to 9 atoms): 5 to 50 s each on 8 vCPUs (AMD EPYC, Intel Xeon).", "a search for forms and paths with the learned potential PET-OMat-S 1.0, which only proposes structures (109 atoms): 1,285 s on 8 vCPUs (Intel Xeon).", "a stretch of the search for the lowest path, which is many r²SCAN relaxations and elastic bands, in our DFT code, 3 runs (109 atoms): 966 to 2,753 s each on 16 vCPUs (AMD EPYC)."]}